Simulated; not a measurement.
{"material": "Ccce AuSn₄(010) on P2₁/c ZrO₂(11-1)", "family": "metals on semiconductors and insulators", "design": {"substrate": "ZrO2", "film": "AuSn4", "fit": 1}, "method": "One abrupt interface between two stoichiometric slabs in vacuum, at 0 K, with the film strained to the substrate. Indices are on the axes of each space group's standard setting. Each crystal was relaxed beforehand in r²SCAN+rVV10 in VASP. The learned potential PET-MAD ranked its faces and endings, and with D3 chose the arrangement, and but for magnetic metals and some other magnets set the film's thinning and inner displacements and each slab's far face, which DFT holds as they are. r²SCAN+rVV10 in our DFT code (PAW, 480 eV, dipole correction) relaxed up to 6 Å on each side of the interface, and the same atoms of each slab alone, for up to three pairs of endings. The values are those of the pair with the highest work of separation less the cost of its two cuts, which is the potential's less what the bare slabs gain in DFT. Band edges are those of the unstrained bulk crystals in HSE06, plus any spin–orbit shift from r²SCAN in VASP, lined up by the atoms' potentials in each slab's middle, and followed to the interface along any field there.", "check_against_measurements": {"summary": "The barriers were compared with published measurements on 249 pairs, whatever face was measured and with a pair's two barriers related by its measured gap, and were 0.45 eV off for electrons and 0.53 for holes (root mean square), with the largest misses on wide gaps. Their differences between two substrates under one metal beat predicting none, though for electrons only narrowly without the gaps of over 5 eV, but those between two metals on one substrate didn't: they were 0.44 eV off against 0.38, though 70% of those measured at 0.2 eV or more had the right sign. The works were compared with those of 62 pairs, mostly from liquid drops on ceramics or glass and then raised by 28% (the median by which the solid metals' calculated surface energies exceed their liquids' measured surface tensions), and were 0.76 J/m² too high on average, most of all on nitrides, SiC and diamond, and their differences were worse than predicting none (1.04 against 0.54 J/m²). The dipole is unchecked. Where two metals' barriers were calculated to differ by 0.65 eV or more, the measured difference was typically a third of that, so a ranking of metals is the calculation's, and may not hold in real contacts. The 25 electron barriers that were calculated at 0.6 eV or less, with 1.5 eV or more for holes, were 0.5 eV too low on average. About a fifth of the library was added after this comparison: most of its magnets, ordered alloys and semimetals, every crystal of over 24 atoms, and those with Pr, Nd or a noble gas. Eleven electron barriers with those metals, seven of them Cr's, were then 0.77 eV off, or 0.43 without Cr on BN, which was 2.2 eV too low. Three more were stopped unfinished.", "properties": {"electron barrier": {"bar": "missed, with an error in a change of substrate of 0.63 eV, against a bar of 0.40 and 1.31 for predicting no change", "least_change_taken_as_resolved": "0.65 eV"}, "hole barrier": {"bar": "missed, with an error in a change of substrate of 0.80 eV, against a bar of 0.40 and 1.71 for predicting no change", "least_change_taken_as_resolved": "0.8 eV"}}, "failed": {"a barrier's change between two metals on one substrate": "an error of 0.44 eV, against a bar of 0.40 and 0.38 for predicting no change", "work of separation": "an error in a change of 1.04 J/m², against a bar of 0.45 and 0.54 for predicting no change"}}, "known_limit": "Against measurements of liquid metals on crystals with a gap, this method's works of separation did worse than predicting no change. They are those of ideal, clean faces, and can be many times the measured ones, above all on diamond, SiC and nitrides.", "warnings": ["Nothing tests how far the two crystals would react in time, or whether this interface could be grown. Other faces, endings or oxygen contents can give very different values."], "caution": "Some of these results are doubtful; see the notes after them.", "substrate": {"formula": "ZrO2", "space_group": "P2_1/c", "lattice_lengths_A": [5.141, 5.22, 5.318], "face": "(11-1)", "cells_in_the_ending": 1, "outer_planes_before_relaxing": "O, O₂ at 0.5 Å, Zr₂O at 1.0 Å, Zr₂O at 1.4 Å", "on_the_relaxed_bare_face": "each element's outermost atom lies at a depth of 0.0 Å for O and 0.9 Å for Zr", "hse06_gap_eV": 5.2, "r2scan_rvv10_gap_without_spin_orbit_coupling_eV": 4.13, "spin_orbit_coupling_included": true, "bare_ionisation_energy_eV": 7.84, "bare_electron_affinity_eV": 2.64}, "film": {"formula": "AuSn4", "space_group": "Ccce", "lattice_lengths_A": [6.533, 11.803, 6.516], "face": "(010)", "cells_in_the_ending": 1, "outer_planes_before_relaxing": "Au, Sn₄ at 1.5 Å (the cut goes through a plane of Au₂, and leaves it partly filled, with Au)", "on_the_relaxed_bare_face": "each element's outermost atom lies at a depth of 0.0 Å for Au and 0.2 Å for Sn", "note": "The lattice lengths are the unstrained crystal's, and the bare levels the strained film's.", "bare_work_function_eV": 4.38}, "fit": "2 cells of AuSn₄(010) on 2 of ZrO₂(11-1), with [100] along [101], in 89.0 Å² and 184 atoms; the film is strained by +4.0% and +0.4% in the plane and −2.4% along its normal", "values": {"electron_barrier_eV": 1.24, "hole_barrier_eV": 3.97, "work_of_separation_J_per_m2": 0.57, "shortest_distance_across_A": 2.13, "interface_dipole_eV": 0.5}, "standard_errors": {}, "definitions": {"electron_barrier_eV": "The substrate's conduction edge less the Fermi level.", "hole_barrier_eV": "The Fermi level less the substrate's valence edge.", "work_of_separation_J_per_m2": "The energy to part the interface into two relaxed slabs, with the film still strained.", "shortest_distance_across_A": "The shortest distance between an atom of the substrate and one of the film.", "interface_dipole_eV": "How far joining raises the film's levels against the substrate's, from where a common vacuum level puts them."}, "search": ["the learned potential PET-MAD, with D3's dispersion, relaxed 32 placings, and has a work of separation of 0.59 J/m² for this one", "ZrO₂ ends, before relaxing and in one cell of its face, in O, O₂ at 0.5 Å, Zr₂O at 1.0 Å, Zr₂O at 1.4 Å", "AuSn₄ ends, before relaxing and in one cell of its face, in Au, Sn₄ at 1.5 Å (the cut goes through a plane of Au₂, and leaves it partly filled, with Au)"], "other_endings": [], "bonding": "shortest distance across 2.13 Å (Sn–O, the film's atom first); contacts within 1.17 times their covalent radii and 0.7 Å of both atoms' shortest: Sn–O 2.2 per nm² at 2.13–2.21 Å, Sn–Zr 2.2 per nm² at 3.50–3.63 Å, Au–Zr 1.1 per nm² at 3.64 Å", "structure": {"cell_A": [[6.774, 0.0, 0.0], [-0.273, 13.133, 0.0], [0.0, 0.0, 43.2]], "symbols": "O O O Zr O Zr Zr O Zr O O O O O O Zr O Zr Zr O Zr O O O O O O Zr O Zr Zr O Zr O O O O O O Zr O Zr Zr O Zr O O O O O O Zr O Zr Zr O Zr O O O O O O Zr O Zr Zr O Zr O O O O O O Zr O Zr Zr O Zr O O O O O O Zr O Zr Zr O Zr O O O O O O Zr O Zr Zr O Zr O O O O O O Zr O Zr Zr O Zr O O O O O O Zr O Zr Zr O Zr O O O O O O Zr O Zr Zr O Zr O O O Au Sn Sn Sn Sn Sn Sn Sn Sn Au Au Sn Sn Sn Sn Sn Sn Sn Sn Au Au Sn Sn Sn Sn Sn Sn Sn Sn Au Au Sn Sn Sn Sn Sn Sn Sn Sn Au", "substrate_atoms": 144, "positions_from_the_learned_potential_A": [[4.4, 2.14, 6.75], [1.41, 1.27, 7.2], [6.15, 4.51, 7.28], [6.16, 2.23, 7.64], [6.01, 0.11, 7.68], [4.51, 5.89, 7.92], [1.16, 5.18, 8.2], [3.12, 4.3, 7.9], [3.01, 2.24, 8.18], [3.23, 0.07, 8.71], [1.01, 3.2, 8.89], [4.98, 2.36, 9.25], [4.26, 6.18, 9.89], [1.47, 5.46, 10.28], [2.77, 2.03, 10.47], [6.24, 6.39, 10.82], [6.05, 4.34, 10.96], [1.25, 3.4, 11.05], [4.73, 2.78, 11.24], [6.7, 1.85, 11.37], [2.96, 6.4, 11.51], [3.22, 4.19, 11.83], [4.5, 0.75, 12.02], [4.93, 6.53, 12.39], [1.03, 3.82, 13.08], [4.98, 3.03, 13.45], [2.74, 6.17, 13.64], [2.99, 3.96, 13.98], [2.79, 1.92, 14.13], [4.75, 1.02, 14.24], [1.48, 0.35, 14.4], [-0.09, 6.01, 14.51], [6.49, 3.98, 14.66], [-0.03, 1.76, 14.99], [4.5, 4.9, 15.18], [1.68, 4.11, 15.56], [4.55, 1.4, 16.24], [1.73, 0.62, 16.62], [6.26, 3.75, 16.81], [6.51, 1.54, 17.14], [2.79, 6.07, 17.3], [4.75, 5.17, 17.41], [1.48, 4.5, 17.56], [3.44, 3.6, 17.67], [3.24, 1.56, 17.83], [-0.03, 5.91, 18.16], [1.25, 2.48, 18.35], [5.2, 1.7, 18.73], [4.55, 5.55, 19.41], [1.72, 4.78, 19.8], [3.0, 1.32, 19.98], [6.51, 5.7, 20.28], [6.3, 3.67, 20.46], [1.49, 2.75, 20.54], [4.99, 2.1, 20.71], [0.17, 1.18, 20.83], [3.24, 5.71, 20.98], [3.46, 3.48, 21.32], [4.76, 0.07, 21.55], [5.2, 5.91, 21.92], [1.26, 3.13, 22.57], [5.22, 2.32, 22.89], [2.98, 5.43, 23.1], [3.27, 3.25, 23.49], [3.12, 1.22, 23.89], [5.07, 0.31, 23.62], [4.97, 6.2, 23.89], [0.22, 5.37, 24.12], [-0.0, 3.28, 24.13], [0.12, 1.05, 24.45], [4.81, 4.21, 24.52], [1.88, 3.4, 25.05], [0.88, 8.71, 6.75], [4.66, 7.84, 7.2], [2.62, 11.07, 7.28], [2.64, 8.8, 7.64], [2.48, 6.68, 7.68], [0.99, 12.46, 7.92], [4.41, 11.75, 8.2], [6.37, 10.86, 7.9], [6.26, 8.8, 8.18], [6.48, 6.64, 8.71], [4.26, 9.76, 8.89], [1.45, 8.93, 9.25], [0.74, 12.74, 9.89], [4.72, 12.02, 10.28], [6.02, 8.6, 10.47], [2.72, 12.96, 10.82], [2.53, 10.91, 10.96], [4.5, 9.97, 11.05], [1.21, 9.34, 11.24], [3.17, 8.42, 11.37], [6.21, 12.96, 11.51], [6.47, 10.76, 11.83], [0.97, 7.32, 12.02], [1.4, 13.1, 12.39], [4.28, 10.39, 13.08], [1.46, 9.6, 13.45], [5.99, 12.74, 13.64], [6.24, 10.52, 13.98], [6.04, 8.49, 14.13], [1.23, 7.58, 14.24], [4.73, 6.92, 14.4], [3.16, 12.58, 14.51], [2.96, 10.54, 14.66], [3.22, 8.33, 14.99], [0.97, 11.47, 15.18], [4.93, 10.68, 15.56], [1.03, 7.97, 16.24], [4.98, 7.18, 16.62], [2.74, 10.32, 16.81], [2.99, 8.1, 17.14], [6.04, 12.64, 17.3], [1.23, 11.73, 17.41], [4.73, 11.07, 17.56], [-0.09, 10.16, 17.67], [6.49, 8.13, 17.83], [3.22, 12.48, 18.16], [4.5, 9.05, 18.35], [1.68, 8.26, 18.73], [1.03, 12.12, 19.41], [4.97, 11.35, 19.8], [6.25, 7.89, 19.99], [2.99, 12.26, 20.28], [2.78, 10.24, 20.46], [4.74, 9.31, 20.54], [1.47, 8.67, 20.71], [3.42, 7.75, 20.83], [6.49, 12.27, 20.98], [-0.05, 10.05, 21.32], [1.24, 6.64, 21.55], [1.68, 12.49, 21.92], [4.52, 9.7, 22.57], [1.71, 8.9, 22.9], [6.25, 12.0, 23.1], [6.53, 9.82, 23.49], [6.37, 7.78, 23.85], [1.54, 6.88, 23.63], [1.46, 12.76, 23.89], [3.48, 11.92, 24.06], [3.28, 9.83, 24.14], [3.4, 7.62, 24.42], [1.29, 10.78, 24.56], [5.17, 9.93, 25.06], [0.51, 2.26, 36.45], [5.24, 6.98, 36.14], [2.41, 4.11, 36.14], [2.33, 7.0, 36.22], [5.33, 4.08, 36.21], [6.04, 7.77, 33.33], [1.62, 3.34, 33.33], [2.72, 6.6, 33.34], [4.95, 4.5, 33.34], [3.9, 2.27, 31.84], [0.44, 5.55, 31.87], [1.41, 7.81, 30.27], [6.23, 3.29, 30.37], [4.89, 6.6, 30.46], [2.69, 4.47, 30.33], [1.74, 7.29, 27.37], [5.76, 3.68, 27.54], [5.62, 7.32, 27.69], [1.89, 3.49, 27.12], [3.7, 5.43, 27.5], [0.37, 8.83, 36.45], [5.38, 0.42, 36.14], [2.28, 10.67, 36.14], [2.47, 0.44, 36.22], [5.19, 10.65, 36.21], [6.18, 1.21, 33.33], [1.49, 9.9, 33.33], [2.85, 0.04, 33.34], [4.81, 11.07, 33.34], [3.76, 8.83, 31.84], [0.31, 12.12, 31.87], [1.64, 1.21, 30.4], [5.95, 9.94, 30.32], [5.05, 0.02, 30.36], [2.56, 11.01, 30.35], [1.82, 0.65, 27.58], [5.48, 10.18, 27.13], [5.71, 0.78, 27.56], [1.65, 10.2, 27.6], [3.55, 12.06, 27.14]], "relaxed_positions_A": [[4.4, 2.14, 6.75], [1.41, 1.27, 7.2], [6.15, 4.51, 7.28], [6.16, 2.23, 7.64], [6.01, 0.11, 7.68], [4.51, 5.89, 7.92], [1.16, 5.18, 8.2], [3.12, 4.3, 7.9], [3.01, 2.24, 8.18], [3.23, 0.07, 8.71], [1.01, 3.2, 8.89], [4.98, 2.36, 9.25], [4.26, 6.18, 9.89], [1.47, 5.46, 10.28], [2.77, 2.03, 10.47], [6.24, 6.39, 10.82], [6.05, 4.34, 10.96], [1.25, 3.4, 11.05], [4.73, 2.78, 11.24], [6.7, 1.85, 11.37], [2.96, 6.4, 11.51], [3.22, 4.19, 11.83], [4.5, 0.75, 12.02], [4.93, 6.53, 12.39], [1.03, 3.82, 13.08], [4.98, 3.03, 13.45], [2.74, 6.17, 13.64], [2.99, 3.96, 13.98], [2.79, 1.92, 14.13], [4.75, 1.02, 14.24], [1.48, 0.35, 14.4], [-0.09, 6.01, 14.51], [6.49, 3.98, 14.66], [-0.03, 1.76, 14.99], [4.5, 4.9, 15.18], [1.68, 4.11, 15.56], [4.55, 1.4, 16.24], [1.73, 0.62, 16.62], [6.26, 3.75, 16.81], [6.51, 1.54, 17.14], [2.79, 6.07, 17.3], [4.75, 5.17, 17.41], [1.48, 4.5, 17.56], [3.44, 3.6, 17.67], [3.24, 1.56, 17.83], [-0.03, 5.91, 18.16], [1.25, 2.48, 18.35], [5.2, 1.7, 18.73], [4.55, 5.55, 19.41], [1.72, 4.78, 19.79], [3.01, 1.33, 19.98], [6.51, 5.69, 20.31], [6.3, 3.67, 20.45], [1.49, 2.75, 20.56], [4.99, 2.1, 20.73], [0.17, 1.18, 20.81], [3.23, 5.71, 20.99], [3.47, 3.49, 21.32], [4.77, 0.06, 21.54], [5.2, 5.91, 21.92], [1.26, 3.14, 22.56], [5.23, 2.31, 22.89], [2.98, 5.44, 23.1], [3.25, 3.26, 23.51], [3.13, 1.21, 23.86], [5.07, 0.32, 23.65], [4.97, 6.21, 23.91], [0.22, 5.37, 24.12], [-0.01, 3.28, 24.15], [0.13, 1.05, 24.43], [4.81, 4.21, 24.49], [1.88, 3.38, 25.02], [0.88, 8.71, 6.75], [4.66, 7.84, 7.2], [2.62, 11.07, 7.28], [2.64, 8.8, 7.64], [2.48, 6.68, 7.68], [0.99, 12.46, 7.92], [4.41, 11.75, 8.2], [6.37, 10.86, 7.9], [6.26, 8.8, 8.18], [6.48, 6.64, 8.71], [4.26, 9.76, 8.89], [1.45, 8.93, 9.25], [0.74, 12.74, 9.89], [4.72, 12.02, 10.28], [6.02, 8.6, 10.47], [2.72, 12.96, 10.82], [2.53, 10.91, 10.96], [4.5, 9.97, 11.05], [1.21, 9.34, 11.24], [3.17, 8.42, 11.37], [6.21, 12.96, 11.51], [6.47, 10.76, 11.83], [0.97, 7.32, 12.02], [1.4, 13.1, 12.39], [4.28, 10.39, 13.08], [1.46, 9.6, 13.45], [5.99, 12.74, 13.64], [6.24, 10.52, 13.98], [6.04, 8.49, 14.13], [1.23, 7.58, 14.24], [4.73, 6.92, 14.4], [3.16, 12.58, 14.51], [2.96, 10.54, 14.66], [3.22, 8.33, 14.99], [0.97, 11.47, 15.18], [4.93, 10.68, 15.56], [1.03, 7.97, 16.24], [4.98, 7.18, 16.62], [2.74, 10.32, 16.81], [2.99, 8.1, 17.14], [6.04, 12.64, 17.3], [1.23, 11.73, 17.41], [4.73, 11.07, 17.56], [-0.09, 10.16, 17.67], [6.49, 8.13, 17.83], [3.22, 12.48, 18.16], [4.5, 9.05, 18.35], [1.68, 8.26, 18.73], [1.03, 12.12, 19.41], [4.97, 11.34, 19.79], [6.26, 7.9, 19.98], [2.98, 12.26, 20.3], [2.78, 10.23, 20.46], [4.74, 9.32, 20.57], [1.47, 8.66, 20.74], [3.43, 7.75, 20.82], [6.49, 12.27, 20.99], [-0.05, 10.06, 21.31], [1.24, 6.63, 21.55], [1.68, 12.49, 21.91], [4.52, 9.71, 22.56], [1.72, 8.89, 22.91], [6.25, 12.01, 23.1], [6.52, 9.83, 23.51], [6.37, 7.78, 23.81], [1.55, 6.89, 23.68], [1.46, 12.77, 23.91], [3.48, 11.91, 24.01], [3.28, 9.83, 24.16], [3.43, 7.63, 24.4], [1.29, 10.79, 24.55], [5.17, 9.92, 25.04], [0.45, 2.22, 36.4], [5.18, 6.94, 36.09], [2.35, 4.07, 36.09], [2.27, 6.96, 36.17], [5.27, 4.04, 36.16], [5.98, 7.73, 33.28], [1.56, 3.3, 33.28], [2.66, 6.56, 33.29], [4.88, 4.46, 33.29], [3.84, 2.23, 31.79], [0.38, 5.51, 31.82], [1.34, 7.77, 30.23], [6.17, 3.28, 30.31], [4.82, 6.56, 30.41], [2.62, 4.41, 30.3], [1.71, 7.26, 27.29], [5.7, 3.64, 27.46], [5.59, 7.31, 27.63], [1.86, 3.51, 27.15], [3.69, 5.43, 27.34], [0.31, 8.79, 36.4], [5.31, 0.38, 36.09], [2.22, 10.63, 36.09], [2.41, 0.4, 36.17], [5.13, 10.61, 36.16], [6.12, 1.17, 33.28], [1.43, 9.86, 33.28], [2.79, -0.0, 33.29], [4.75, 11.03, 33.29], [3.7, 8.79, 31.79], [0.25, 12.08, 31.82], [1.59, 1.16, 30.36], [5.86, 9.94, 30.29], [4.99, -0.01, 30.33], [2.49, 10.96, 30.32], [1.84, 0.66, 27.51], [5.49, 10.19, 27.21], [5.71, 0.73, 27.53], [1.66, 10.18, 27.52], [3.54, 12.04, 27.04]], "largest_force_eV_per_A": 0.027}, "notes_on_the_results": {"warnings": ["The joined cell has rearranged, moving an atom of Au in AuSn₄ by 1.3 Å, and another search could end elsewhere."]}, "run_times": ["structure search with the learned potential PET-MAD and D3 (184 atoms): 389 s on 16 vCPUs (Intel Xeon).", "r²SCAN+rVV10 potentials and edges of a bulk crystal in our DFT code (12 atoms): 6 s on 16 vCPUs (AMD EPYC).", "HSE06 band edges of a bulk crystal in our DFT code (12 atoms): 7 s on 16 vCPUs (AMD EPYC).", "r²SCAN+rVV10 relaxation of a slab in our DFT code, 3 runs (40 to 184 atoms): 80 to 1,233 s each on 16 vCPUs (AMD EPYC, Intel Xeon).", "r²SCAN+rVV10 single point of a slab in our DFT code (184 atoms): 299 s on 60 vCPUs (AMD EPYC).", "r²SCAN+rVV10 single point of a slab in our DFT code, 2 runs (40 to 144 atoms): 99 to 315 s each on 16 vCPUs (AMD EPYC)."]}